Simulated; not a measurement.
{"series": "Pairs of a vacancy of O with a defect on a site of O in orthorhombic Si2N2O, at the charge -1", "what_changes": "the partner", "about": "These values are gathered from the members' own records, and the series may have further members that aren't given here. A pair of members is compared in the methods that have both. The methods disagree on it if two put it in opposite orders, each by more than any stated margin, and it's otherwise too close to tell if one is within that margin. Signs are counted likewise. A percentage is null where the mean size is within the margin. Agreement between methods doesn't show that they're right.", "quantities": [{"quantity": "the relaxation volume with the Fermi level tied to the valence band's edge, in Å³", "methods_and_checks": ["Plane-wave PAW DFT, from supercells' stresses, with each method on its own lattice. Against measurements, and as a share of their mean size, HSE06 missed the volumes of 12 dopants in Si, Ge, GaAs and diamond by 20% on average, the pressure shifts of 16 levels in Si, Ge, GaAs and InP by 19%, and the traceless dipoles of 6 defects in Si and diamond by 26%, with every clear sign right. Most of those levels' shifts are largely the band's own. No other host was checked, and so no oxide or nitride."], "members": [{"member": "N on a site of O", "HSE06": -5.2, "DD-r²SCAN": -5.0, "r²SCAN": -4.4}, {"member": "a vacancy of O", "HSE06": -14.6, "DD-r²SCAN": -14.2, "r²SCAN": -13.7}], "agreement": {"margin": 0.7, "all methods": {"on_each_member's_sign": {"agree": 2, "disagree": 0}, "on_each_pair's_order": {"agree": 1, "disagree": 0}}, "DD-r²SCAN against HSE06": {"on_each_member's_sign": {"agree": 2, "disagree": 0}, "on_each_pair's_order": {"agree": 1, "disagree": 0}, "mean_difference": 0.3, "mean_absolute_difference_as_percent_of_the_mean_size": 3.0, "mean_absolute_difference_in_changes_between_members_as_percent_of_their_mean_size": 2.1}, "r²SCAN against HSE06": {"on_each_member's_sign": {"agree": 2, "disagree": 0}, "on_each_pair's_order": {"agree": 1, "disagree": 0}, "mean_difference": 0.85, "mean_absolute_difference_as_percent_of_the_mean_size": 8.6, "mean_absolute_difference_in_changes_between_members_as_percent_of_their_mean_size": 1.1}}}]}